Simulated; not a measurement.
{"formula": "Ti10Ge6C", "space_group": "P-31m", "property": "orbital make-up of the electronic states", "method": {"name": "r²SCAN, with Löwdin's projections of the states", "program": "our DFT code", "known_error": "In our tests on 61 crystals, our DFT code and VASP agreed within 0.05 eV on a centre and 1 point on a share nine times in ten, but another choice of orbitals often changes a share by 10 to 60% of itself, and typically moves a centre by 0.1 eV, or by 0.3 for an early metal's d and 0.7 for a metal's p."}, "notes": ["Our DFT code projects the states on free atoms' orbitals, made orthogonal by Löwdin's method, and our own script averages over energy, so counts and shares are approximate.", "A shell's centre is the mean energy of the middle 80% of its filled states, over all its element's atoms, and its marks are the means around their 10% and 90% points. Its count includes its share of the bonds, so a formally empty shell has one too.", "Energies are from the Fermi level, and states are counted down to −17 eV. A shell may have gaps between its marks, so its centre is a mean and needn't be a level. Weight in a distant band can pull a mark far out, and the centre too.", "Densities of states are of both spins, and are converged to about 5%, except beside narrow peaks and in dips. Those at the Fermi level are averaged over about 0.1 eV, so beside a steep edge they take in its tail.", "The rest of the states lies in shells that aren't named, such as most elements' outer s, or in no orbital, as between the atoms. Most metals' empty p shells aren't projected on, so their neighbours' counts and shares take in part of that weight."], "structure": {"cell": {"a": 7.529, "c": 5.22}, "sites": [["Ti", "2c", "1/3", "2/3", 0], ["Ti", "2d", "1/3", "2/3", 0.5], ["Ti", "6k", 0.2368, 0, 0.2394], ["Ge", "6k", 0.3977, 0, 0.7469], ["C", "1a", 0, 0, 0]], "relaxed_in": "r²SCAN", "starting_structure": "a guess, made by putting other elements into another crystal's structure, and relaxing or resizing it with learned potentials"}, "values": {"filled_shells": {"Ti 3d": {"electrons_per_atom": 2.9, "centre_eV": -1.74, "lower_mark_eV": -5.2, "upper_mark_eV": -0.3}, "Ge 4s": {"electrons_per_atom": 1.4, "centre_eV": -9.11, "lower_mark_eV": -10.5, "upper_mark_eV": -6.0}, "Ge 4p": {"electrons_per_atom": 3.2, "centre_eV": -3.06, "lower_mark_eV": -5.5, "upper_mark_eV": -1.4}, "C 2p": {"electrons_per_atom": 3.4, "centre_eV": -3.35, "lower_mark_eV": -4.9, "upper_mark_eV": -1.9}}, "states_at_the_fermi_level_per_eV_per_atom": 0.51, "mean_states_per_eV_per_atom_in_ranges_from_the_fermi_level": {"−1.5 to 0 eV": 0.7, "−0.3 to 0 eV": 0.72, "0 to 0.3 eV": 0.59, "0 to 1.5 eV": 0.62}, "shares_at_the_fermi_level_percent": {"Ti 3d": 90, "Ge 4p": 5, "C 2p": 1, "the rest": 4}, "states_at_the_fermi_level_per_eV_per_atom_of_its_element": {"Ti 3d": 0.79, "Ge 4s": 0.002, "Ge 4p": 0.067, "C 2p": 0.056}}, "ground_state": {"method": "r²SCAN", "program": "our DFT code", "energy_above_hull_meV_per_atom": 0, "magnetic_order": "none"}, "notes_on_the_results": {"notes": ["Within 1.5 eV of the Fermi level the density of states, per eV and atom and averaged over about 0.1 eV, is highest (1.12) at the upper end of that range. Within 1.5 eV of the Fermi level it is lowest (0.35) at +0.85 eV."]}, "run_times": {"this_property": ["Our DFT code, r²SCAN single point with density of states (17 atoms, 252 k-points, 1,300-point k-mesh for the density of states): 30 s on 16 vCPUs (AMD EPYC)."]}}